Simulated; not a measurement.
{"formula": "Y4Pt3Ag", "space_group": "Pm", "property": "electric field gradients and quadrupole couplings", "method": {"name": "r²SCAN", "program": "dft", "known_error": "These runs use's own PAW data, which differ from the ground state's."}, "notes": ["The gradients are for atoms at rest. Vzz is the tensor's principal value of largest size. A site's number counts its element's sites in the structure's order.", "Spin–orbit coupling is left out, which can move the gradients at and beside Pt. In our tests it moved some heavy elements' by next to nothing, and Bi's in Bi₂Se₃ by over half."], "caution": "Some of these results are doubtful; see the notes after them.", "structure": {"cell": {"a": 5.581, "b": 4.567, "c": 7.097, "beta": 90.29}, "sites": [["Y", "1a", 0, 0, 0], ["Y", "1a", 0.2267, 0, 0.524], ["Y", "1b", 0.5087, 0.5, 0.1377], ["Y", "1b", 0.7102, 0.5, 0.6482], ["Pt", "1a", 0.5138, 0, 0.8742], ["Pt", "1a", 0.7168, 0, 0.3655], ["Pt", "1b", 0.1992, 0.5, 0.7865], ["Ag", "1b", 0.0118, 0.5, 0.2918]], "relaxed_in": "r²SCAN", "starting_structure": "a guess, made by putting other elements into another crystal's structure, and relaxing or resizing it with learned potentials"}, "values": {"sites": {"Y1": {"Vzz_1e21_V_per_m2": -4.76, "asymmetry": 0.75}, "Y2": {"Vzz_1e21_V_per_m2": -3.48, "asymmetry": 0.61}, "Y3": {"Vzz_1e21_V_per_m2": 7.0, "asymmetry": 0.4}, "Y4": {"Vzz_1e21_V_per_m2": 3.31, "asymmetry": 0.59}, "Pt1": {"Vzz_1e21_V_per_m2": -19.5, "asymmetry": 0.63, "Vzz_axis": "along b"}, "Pt2": {"Vzz_1e21_V_per_m2": -16.5, "asymmetry": 0.92, "Vzz_axis": "along b"}, "Pt3": {"Vzz_1e21_V_per_m2": -16.9, "asymmetry": 0.85, "Vzz_axis": "along b"}, "Ag": {"Vzz_1e21_V_per_m2": -8.82, "asymmetry": 0.7}}}, "ground_state": {"method": "r²SCAN", "program": "dft", "energy_above_hull_meV_per_atom": 0, "magnetic_order": "none"}, "notes_on_the_results": {"notes": ["By Löwdin's projections in the DFT code, Pt1's d orbitals hold 9.05 electrons, and dxy + dx²−y² − (dxz + dyz)/2 − dz² is +0.03, with z along the axis of Vzz; Pt2's d orbitals hold 9.10 electrons, and dxy + dx²−y² − (dxz + dyz)/2 − dz² is +0.02, with z along the axis of Vzz; Pt3's d orbitals hold 9.05 electrons, and dxy + dx²−y² − (dxz + dyz)/2 − dz² is +0.03, with z along the axis of Vzz. These counts move charge from anions to cations, so they compare only between sites with like neighbours, and to about 0.03 electron. A positive imbalance makes Vzz more positive, but uneven p orbitals, which aren't counted, often outweigh it.", "The gradient at Pt1, Pt2 and Pt3 is what is left of large parts that cancel.", "At Y1, Y2, Y3, Y4 and Ag, a coarser mesh of k-points may change the gradient by up to a quarter, or by 0.04 × 10²¹ V/m² where it is small.", "We haven't compared a gradient at Pt1, Pt2 and Pt3 with measurement, so the known error doesn't cover it.", "Where the asymmetry is near 1, Vzz's sign and axis say little."]}, "run_times": {"this_property": ["r²SCAN single point with electric field gradients (8 atoms, 2,160 k-points): 1.7 min on 16 vCPUs (Intel Xeon).", "r²SCAN single point with electric field gradients on a coarser k-mesh as a check (8 atoms, 1,008 k-points): 2.1 min on 4 vCPUs (Intel Xeon).", "r²SCAN single point (8 atoms, 480 k-points): 21 s on 16 vCPUs (AMD EPYC).", "Together these used 41 vCPU-minutes."]}}